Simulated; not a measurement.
{"material": "Pnma YScO₃(100) on Pnma GdScO₃(100)", "family": "junctions of semiconductors and insulators", "design": {"substrate": "GdScO3", "film": "YScO3", "fit": 1}, "method": "One abrupt interface between two stoichiometric slabs in vacuum, at 0 K, with the film strained to the substrate. Indices are on the axes of each space group's standard setting. Each crystal was relaxed beforehand in r²SCAN+rVV10 in VASP. The learned potential PET-MAD ranked its faces and endings, and with D3 chose the arrangement, and but for magnetic metals and some other magnets set the film's thinning and inner displacements and each slab's far face, which DFT holds as they are. r²SCAN+rVV10 in our DFT code (PAW, 480 eV, dipole correction) relaxed up to 6 Å on each side of the interface, and the same atoms of each slab alone, for up to three pairs of endings. The values are those of the pair with the highest work of separation less the cost of its two cuts, which is the potential's less what the bare slabs gain in DFT. Band edges are those of the unstrained bulk crystals in HSE06, plus any spin–orbit shift from r²SCAN in VASP, lined up by the atoms' potentials in each slab's middle, and followed to the interface along any field there.", "check_against_measurements": {"summary": "The valence offsets were compared with published measurements on 103 pairs, whatever face was measured, and the conduction offsets on 40, many of them derived from measured gaps. They were 0.91 and 0.93 eV off (root mean square). Half of the valence offsets were within 0.38 eV, but 19 missed by over 1 eV, and the worst by 3.9 eV. Sorted afterwards, those with a face that is said to be made neutral by a partly filled plane, or with a warning of a field, did no better than predicting no change, and those with a gap of over 6 eV were about 1.2 eV off. The work and the dipole are unchecked. About a fifth of the library was added after this comparison: most of its magnets, ordered alloys and semimetals, every crystal of over 24 atoms, and those with Pr, Nd or a noble gas.", "properties": {"valence offset": {"bar": "missed, with a mean error in a change of 0.92 eV, against a bar of 0.35 and 1.76 for predicting no change", "least_change_taken_as_resolved": "0.95 eV"}, "conduction offset": {"bar": "missed, with a mean error in a change of 0.70 eV, against a bar of 0.35 and 1.42 for predicting no change", "least_change_taken_as_resolved": "0.95 eV"}}}, "known_limit": "Where our DFT code holds a lanthanide's 4f shell in the core, it uses pslibrary's PAW files with an added f projector. That projector was set by agreement with VASP, so a repeat in VASP isn't wholly independent.", "warnings": ["The 4f electrons of Gd are held in the core, as for a trivalent atom, by pslibrary's PAW files with an added f projector that was set by agreement with VASP.", "Nothing tests how far the two crystals would react in time, or whether this interface could be grown. Other faces, endings or oxygen contents can give very different values."], "substrate": {"formula": "GdScO3", "space_group": "Pnma", "lattice_lengths_A": [5.74, 7.91, 5.451], "face": "(100)", "cells_in_the_ending": 1, "outer_planes_before_relaxing": "O₂, GdO at 0.8 Å, Sc₂O at 1.2 Å, Gd at 1.5 Å", "on_the_relaxed_bare_face": "each element's outermost atom lies at a depth of 0.0 Å for O, 0.7 Å for Gd and 0.9 Å for Sc", "hse06_gap_eV": 6.28, "r2scan_rvv10_gap_without_spin_orbit_coupling_eV": 5.03, "spin_orbit_coupling_included": true, "bare_ionisation_energy_eV": 7.05, "bare_electron_affinity_eV": 0.76}, "film": {"formula": "YScO3", "space_group": "Pnma", "lattice_lengths_A": [5.715, 7.888, 5.417], "face": "(100)", "cells_in_the_ending": 1, "outer_planes_before_relaxing": "O₂, YO at 0.8 Å, Sc₂ at 1.1 Å, YO at 1.4 Å", "on_the_relaxed_bare_face": "each element's outermost atom lies at a depth of 0.0 Å for O, 0.7 Å for Y and 0.8 Å for Sc", "note": "The lattice lengths are the unstrained crystal's, and the bare levels the strained film's.", "hse06_gap_eV": 6.3, "r2scan_rvv10_gap_without_spin_orbit_coupling_eV": 5.03, "spin_orbit_coupling_included": true, "bare_ionisation_energy_eV": 7.09, "bare_electron_affinity_eV": 0.78}, "fit": "1 cell of YScO₃(100) on 1 of GdScO₃(100), with [001] along [001], in 43.1 Å² and 140 atoms; the film is strained by +0.6% and +0.3% in the plane and −0.2% along its normal", "values": {"valence_offset_eV": -0.04, "conduction_offset_eV": -0.02, "work_of_separation_J_per_m2": 3.26, "shortest_distance_across_A": 2.09, "interface_dipole_eV": 0.0, "alignment": "between types I and II, as the two conduction edges are nearly level"}, "standard_errors": {}, "definitions": {"valence_offset_eV": "The film's valence edge less the substrate's.", "conduction_offset_eV": "The film's conduction edge less the substrate's.", "work_of_separation_J_per_m2": "The energy to part the interface into two relaxed slabs, with the film still strained.", "shortest_distance_across_A": "The shortest distance between an atom of the substrate and one of the film.", "interface_dipole_eV": "How far joining raises the film's levels against the substrate's, from where a common vacuum level puts them."}, "search": ["the learned potential PET-MAD, with D3's dispersion, relaxed 32 placings, and has a work of separation of 3.42 J/m² for this one", "GdScO₃ ends, before relaxing and in one cell of its face, in O₂, GdO at 0.8 Å, Sc₂O at 1.2 Å, Gd at 1.5 Å", "YScO₃ ends, before relaxing and in one cell of its face, in O₂, YO at 0.8 Å, Sc₂ at 1.1 Å, YO at 1.4 Å", "the potential has no spin, and was given Y in place of Gd"], "other_endings": [], "bonding": "shortest distance across 2.09 Å (Sc–O, the film's atom first); contacts within 1.17 times their covalent radii and 0.7 Å of both atoms' shortest: Sc–O 4.6 per nm² at 2.09 Å, O–Sc 4.6 per nm² at 2.10 Å, Y–O 7.0 per nm² at 2.32–2.56 Å, O–Gd 7.0 per nm² at 2.34–2.55 Å", "structure": {"cell_A": [[5.451, 0.0, 0.0], [0.0, 7.91, 0.0], [0.0, 0.0, 51.84]], "symbols": "O O Gd O Sc Sc O Gd O O O O Gd O Sc Sc O Gd O O O O Gd O Sc Sc O Gd O O O O Gd O Sc Sc O Gd O O O O Gd O Sc Sc O Gd O O O O Gd O Sc Sc O Gd O O O O Gd O Sc Sc O Gd O O O O Y O Sc Sc O Y O O O O Y O Sc Sc O Y O O O O Y O Sc Sc O Y O O O O Y O Sc Sc O Y O O O O Y O Sc Sc O Y O O O O Y O Sc Sc O Y O O O O Y O Sc Sc O Y O O", "substrate_atoms": 70, "positions_from_the_learned_potential_A": [[3.46, 3.82, 6.63], [3.46, 0.14, 6.63], [2.82, 5.93, 7.31], [0.58, 1.98, 7.07], [5.28, 0.12, 7.48], [5.28, 3.84, 7.48], [4.93, 5.93, 7.65], [2.66, 1.98, 7.62], [1.58, 4.5, 8.57], [1.58, 7.36, 8.57], [4.43, 3.44, 9.22], [4.43, 0.51, 9.22], [0.15, 5.93, 9.9], [2.0, 1.98, 9.9], [2.69, 0.02, 10.25], [2.69, 3.94, 10.25], [3.4, 5.93, 10.49], [5.34, 1.98, 10.64], [1.07, 4.5, 11.4], [1.07, 7.37, 11.4], [3.77, 3.44, 11.99], [3.77, 0.51, 11.99], [2.63, 5.93, 12.75], [0.68, 1.98, 12.81], [0.0, 0.0, 13.11], [0.0, 3.95, 13.11], [4.77, 5.93, 13.41], [2.83, 1.98, 13.47], [1.68, 4.47, 14.22], [1.68, 7.4, 14.22], [4.41, 3.44, 14.86], [4.41, 0.51, 14.86], [0.1, 5.93, 15.62], [2.05, 1.98, 15.68], [2.73, 0.0, 15.98], [2.73, 3.95, 15.98], [3.41, 5.93, 16.28], [5.35, 1.98, 16.34], [1.04, 4.47, 17.09], [1.04, 7.4, 17.09], [3.77, 3.44, 17.73], [3.77, 0.51, 17.73], [2.63, 5.93, 18.49], [0.68, 1.98, 18.55], [0.0, 0.0, 18.85], [0.0, 3.95, 18.85], [4.77, 5.93, 19.15], [2.83, 1.98, 19.21], [1.68, 4.47, 19.96], [1.68, 7.4, 19.96], [4.4, 3.42, 20.58], [4.41, 0.53, 20.59], [0.11, 5.93, 21.34], [2.03, 1.98, 21.37], [2.73, 7.91, 21.69], [2.73, 3.95, 21.69], [3.44, 5.93, 22.01], [5.35, 1.98, 22.03], [1.05, 4.49, 22.79], [1.05, 7.37, 22.79], [3.78, 3.42, 23.42], [3.78, 0.53, 23.42], [2.62, 5.93, 24.18], [0.71, 1.98, 24.2], [0.01, 7.91, 24.53], [0.01, 3.95, 24.52], [4.75, 5.93, 24.85], [2.84, 1.98, 24.86], [1.69, 4.49, 25.63], [1.68, 7.37, 25.63], [0.73, 4.09, 45.21], [0.73, 7.77, 45.21], [0.09, 1.98, 44.53], [3.3, 5.93, 44.76], [2.55, 7.79, 44.36], [2.55, 4.07, 44.36], [2.21, 1.98, 44.2], [5.39, 5.93, 44.22], [4.3, 3.41, 43.27], [4.3, 0.55, 43.27], [1.7, 4.46, 42.61], [1.7, 7.4, 42.61], [2.88, 1.98, 41.95], [4.73, 5.93, 41.95], [5.42, 7.89, 41.58], [5.42, 3.97, 41.59], [0.68, 1.98, 41.34], [2.62, 5.93, 41.2], [3.79, 3.41, 40.44], [3.79, 0.54, 40.44], [1.04, 4.49, 39.83], [1.04, 7.38, 39.83], [5.35, 1.98, 39.09], [3.43, 5.93, 39.06], [2.73, 7.91, 38.73], [2.73, 3.95, 38.73], [2.02, 1.98, 38.41], [0.1, 5.93, 38.38], [4.42, 3.42, 37.64], [4.42, 0.53, 37.64], [1.69, 4.49, 36.98], [1.69, 7.38, 36.98], [2.83, 1.98, 36.24], [4.75, 5.93, 36.21], [0.0, 7.91, 35.88], [0.0, 3.95, 35.88], [0.71, 1.98, 35.56], [2.63, 5.93, 35.53], [3.76, 3.42, 34.78], [3.76, 0.53, 34.78], [1.04, 4.49, 34.13], [1.04, 7.38, 34.13], [5.35, 1.98, 33.39], [3.43, 5.93, 33.36], [2.73, 7.91, 33.03], [2.73, 3.95, 33.03], [2.02, 1.98, 32.71], [0.1, 5.93, 32.68], [4.42, 3.42, 31.93], [4.42, 0.53, 31.93], [1.69, 4.49, 31.3], [1.69, 7.37, 31.3], [2.84, 1.98, 30.54], [4.75, 5.93, 30.51], [0.01, 0.0, 30.2], [0.01, 3.95, 30.2], [0.71, 1.98, 29.87], [2.63, 5.93, 29.85], [3.78, 3.42, 29.09], [3.78, 0.54, 29.09], [1.05, 4.49, 28.46], [1.05, 7.38, 28.46], [5.35, 1.97, 27.7], [3.44, 5.93, 27.68], [2.73, 7.91, 27.36], [2.73, 3.95, 27.36], [2.03, 1.98, 27.04], [0.11, 5.93, 27.02], [4.41, 3.41, 26.26], [4.41, 0.53, 26.26]], "relaxed_positions_A": [[3.46, 3.82, 6.63], [3.46, 0.14, 6.63], [2.82, 5.93, 7.31], [0.58, 1.98, 7.07], [5.28, 0.12, 7.48], [5.28, 3.84, 7.48], [4.93, 5.93, 7.65], [2.66, 1.98, 7.62], [1.58, 4.5, 8.57], [1.58, 7.36, 8.57], [4.43, 3.44, 9.22], [4.43, 0.51, 9.22], [0.15, 5.93, 9.9], [2.0, 1.98, 9.9], [2.69, 0.02, 10.25], [2.69, 3.94, 10.25], [3.4, 5.93, 10.49], [5.34, 1.98, 10.64], [1.07, 4.5, 11.4], [1.07, 7.37, 11.4], [3.77, 3.44, 11.99], [3.77, 0.51, 11.99], [2.63, 5.93, 12.75], [0.68, 1.98, 12.81], [0.0, 0.0, 13.11], [0.0, 3.95, 13.11], [4.77, 5.93, 13.41], [2.83, 1.98, 13.47], [1.68, 4.47, 14.22], [1.68, 7.4, 14.22], [4.41, 3.44, 14.86], [4.41, 0.51, 14.86], [0.1, 5.93, 15.62], [2.05, 1.98, 15.68], [2.73, 0.0, 15.98], [2.73, 3.95, 15.98], [3.41, 5.93, 16.28], [5.35, 1.98, 16.34], [1.04, 4.47, 17.09], [1.04, 7.4, 17.09], [3.77, 3.44, 17.73], [3.77, 0.51, 17.73], [2.63, 5.93, 18.49], [0.68, 1.98, 18.55], [0.0, 0.0, 18.85], [0.0, 3.95, 18.85], [4.77, 5.93, 19.15], [2.83, 1.98, 19.21], [1.68, 4.47, 19.96], [1.68, 7.4, 19.96], [4.41, 3.44, 20.59], [4.41, 0.51, 20.59], [0.11, 5.93, 21.35], [2.06, 1.98, 21.42], [2.73, 7.91, 21.71], [2.73, 3.96, 21.71], [3.41, 5.93, 22.0], [5.35, 1.98, 22.07], [1.06, 4.47, 22.82], [1.06, 7.4, 22.82], [3.78, 3.45, 23.45], [3.78, 0.51, 23.45], [2.63, 5.93, 24.21], [0.68, 1.98, 24.27], [0.01, 7.91, 24.57], [0.01, 3.95, 24.57], [4.78, 5.93, 24.88], [2.84, 1.98, 24.92], [1.69, 4.47, 25.68], [1.68, 7.39, 25.68], [0.73, 4.09, 45.27], [0.73, 7.77, 45.27], [0.09, 1.98, 44.59], [3.3, 5.93, 44.83], [2.55, 7.79, 44.42], [2.55, 4.07, 44.42], [2.21, 1.98, 44.26], [5.39, 5.93, 44.28], [4.3, 3.41, 43.33], [4.3, 0.55, 43.33], [1.7, 4.46, 42.68], [1.7, 7.4, 42.68], [2.88, 1.98, 42.01], [4.73, 5.93, 42.01], [5.42, 7.89, 41.65], [5.42, 3.97, 41.65], [0.68, 1.98, 41.41], [2.62, 5.93, 41.27], [3.79, 3.41, 40.5], [3.79, 0.54, 40.5], [1.04, 4.49, 39.9], [1.04, 7.38, 39.9], [5.35, 1.98, 39.15], [3.43, 5.93, 39.12], [2.73, 7.91, 38.8], [2.73, 3.96, 38.8], [2.02, 1.98, 38.47], [0.1, 5.93, 38.44], [4.42, 3.42, 37.7], [4.42, 0.53, 37.7], [1.69, 4.49, 37.05], [1.69, 7.38, 37.05], [2.83, 1.98, 36.3], [4.75, 5.93, 36.27], [0.0, 7.91, 35.95], [0.0, 3.95, 35.95], [0.71, 1.98, 35.62], [2.63, 5.93, 35.59], [3.76, 3.42, 34.85], [3.76, 0.53, 34.85], [1.04, 4.49, 34.2], [1.04, 7.38, 34.2], [5.35, 1.98, 33.45], [3.43, 5.93, 33.42], [2.73, 7.91, 33.1], [2.73, 3.96, 33.1], [2.02, 1.98, 32.77], [0.1, 5.93, 32.74], [4.42, 3.42, 32.0], [4.42, 0.53, 32.0], [1.69, 4.49, 31.35], [1.69, 7.37, 31.35], [2.83, 1.98, 30.6], [4.75, 5.93, 30.57], [0.01, 0.0, 30.26], [0.01, 3.95, 30.26], [0.71, 1.98, 29.93], [2.63, 5.93, 29.9], [3.78, 3.42, 29.15], [3.78, 0.53, 29.15], [1.05, 4.49, 28.52], [1.05, 7.37, 28.52], [5.35, 1.98, 27.76], [3.43, 5.93, 27.73], [2.73, 7.91, 27.42], [2.73, 3.95, 27.42], [2.03, 1.98, 27.12], [0.11, 5.93, 27.06], [4.41, 3.42, 26.31], [4.41, 0.53, 26.31]], "largest_force_eV_per_A": 0.016}, "run_times": ["structure search with the learned potential PET-MAD and D3 (140 atoms): 362 s on 16 vCPUs (AMD EPYC).", "r²SCAN+rVV10 potentials and edges of a bulk crystal in our DFT code (20 atoms): 10 s on 16 vCPUs (AMD EPYC).", "HSE06 band edges of a bulk crystal in our DFT code (20 atoms): 62 s on 60 vCPUs (AMD EPYC).", "r²SCAN+rVV10 potentials and edges of a bulk crystal in our DFT code (20 atoms): 13 s on 16 vCPUs (AMD EPYC).", "HSE06 band edges of a bulk crystal in our DFT code (20 atoms): 14 s on 60 vCPUs (AMD EPYC).", "r²SCAN+rVV10 relaxation of a slab in our DFT code, 2 runs (70 to 140 atoms): 115 to 594 s each on 16 vCPUs (AMD EPYC).", "r²SCAN+rVV10 single point of a slab in our DFT code, 2 runs (70 to 140 atoms): 70 to 331 s each on 16 vCPUs (AMD EPYC).", "r²SCAN+rVV10 relaxation of a slab in our DFT code (70 atoms): 40 s on 16 vCPUs (AMD EPYC).", "r²SCAN+rVV10 single point of a slab in our DFT code (70 atoms): 34 s on 16 vCPUs (AMD EPYC)."]}